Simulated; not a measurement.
{"formula": "Ce8MnS17", "space_group": "C2/m", "property": "Bader charges", "method": {"name": "r²SCAN, with Bader's analysis of the density", "program": "our DFT code", "known_error": "In our tests on over 100 crystals, our DFT code's and VASP's mean charges of an element differed by 0.01 e in the median, and by about 0.3 e at most, in perchlorates, where our DFT code's match a calculation with all the electrons."}, "notes": ["Sites are numbered by element in the order of the structure's list, and are given only where an element's atoms differ by 0.05 e or more.", "A Bader charge is not an oxidation state: in a salt it's usually smaller, and in an alloy it also counts how the atoms share the space.", "Our own script averages the atoms' charges, and gives any maximum of the density on a bond between two like atoms of a non-metal or metalloid to those atoms.", "Electrons between the atoms, as in an electride, count as an atom's unless the density has a maximum there.", "The remaining notes are on the crystal's structure and ground state.", "r²SCAN leaves the 4f electron of trivalent Ce at the Fermi level, which can make an insulator a metal. A partly filled 4f shell has several states in r²SCAN, and a calculation can end in one that is up to 0.1 eV per atom above the lowest.", "Without a U, r²SCAN can turn an insulating sulfide or selenide with moments into a metal, as r²SCAN did GaV₄S₈ in our tests, though most such metals had no gap in HSE06 either.", "r²SCAN can give a metal moments that are too large, or that the real one lacks, and can choose the wrong order."], "values": {"mean_charges_e": {"Ce": 1.97, "Mn": 1.35, "S": -1.01}, "charges_of_unlike_sites_e": {"S1": -0.98, "S2": -0.95, "S3": -1.04, "S4": -1.04, "S5": -1.02, "S6": -1.02, "S7": -0.99}, "mean_basin_volumes_Å3": {"Ce": 18.2, "Mn": 9.8, "S": 25.6}}, "structure": {"cell": {"a": 13.414, "b": 8.525, "c": 10.531, "beta": 101}, "sites": [["Ce", "4i", 0.2059, 0, 0.4551], ["Ce", "4i", 0.3166, 0, 0.9749], ["Ce", "8j", 0.0595, 0.246, 0.7047], ["Mn", "2a", 0, 0, 0], ["S", "2c", 0, 0, 0.5], ["S", "4i", 0.0552, 0, 0.2239], ["S", "4i", 0.2084, 0, 0.7183], ["S", "4i", 0.3018, 0, 0.2435], ["S", "4i", 0.4799, 0, 0.8286], ["S", "8j", 0.1269, 0.3029, 0.4672], ["S", "8j", 0.1316, 0.1896, 0.9692]], "relaxed_in": "r²SCAN", "starting_structure": "a guess, made by putting other elements into another crystal's structure, and relaxing or resizing it with learned potentials"}, "ground_state": {"method": "r²SCAN", "program": "our DFT code", "energy_above_hull_meV_per_atom": 23, "magnetic_order": "ferromagnetic"}, "run_times": {"this_property": ["Our DFT code, r²SCAN single point with Bader charges (26 atoms, 256 k-points, spin-polarised): 7.1 min on 16 vCPUs (AMD EPYC)."]}}